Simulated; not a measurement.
{"material": "R32 Ni₃Se₂(10-11) on F-43m LiZnP(110)", "family": "metals on semiconductors and insulators", "design": {"substrate": "LiZnP", "film": "Ni3Se2", "fit": 1}, "method": "One abrupt interface between two stoichiometric slabs in vacuum, at 0 K, with the film strained to the substrate. Indices are on the axes of each space group's standard setting. Each crystal was relaxed beforehand in r²SCAN+rVV10 in VASP. The learned potential PET-MAD ranked its faces and endings, and with D3 chose the arrangement, and but for magnetic metals and some other magnets set the film's thinning and inner displacements and each slab's far face, which DFT holds as they are. r²SCAN+rVV10 in our DFT code (PAW, 480 eV, dipole correction) relaxed up to 6 Å on each side of the interface, and the same atoms of each slab alone, for up to three pairs of endings. The values are those of the pair with the highest work of separation less the cost of its two cuts, which is the potential's less what the bare slabs gain in DFT. Band edges are those of the unstrained bulk crystals in HSE06, plus any spin–orbit shift from r²SCAN in VASP, lined up by the atoms' potentials in each slab's middle, and followed to the interface along any field there.", "check_against_measurements": {"summary": "The barriers were compared with published measurements on 249 pairs, whatever face was measured and with a pair's two barriers related by its measured gap, and were 0.45 eV off for electrons and 0.53 for holes (root mean square), with the largest misses on wide gaps. Their differences between two substrates under one metal beat predicting none, though for electrons only narrowly without the gaps of over 5 eV, but those between two metals on one substrate didn't: they were 0.44 eV off against 0.38, though 70% of those measured at 0.2 eV or more had the right sign. The works were compared with those of 62 pairs, mostly from liquid drops on ceramics or glass and then raised by 28% (the median by which the solid metals' calculated surface energies exceed their liquids' measured surface tensions), and were 0.76 J/m² too high on average, most of all on nitrides, SiC and diamond, and their differences were worse than predicting none (1.04 against 0.54 J/m²). The dipole is unchecked. Where two metals' barriers were calculated to differ by 0.65 eV or more, the measured difference was typically a third of that, so a ranking of metals is the calculation's, and may not hold in real contacts. The 25 electron barriers that were calculated at 0.6 eV or less, with 1.5 eV or more for holes, were 0.5 eV too low on average. About a fifth of the library was added after this comparison: most of its magnets, ordered alloys and semimetals, every crystal of over 24 atoms, and those with Pr, Nd or a noble gas. Eleven electron barriers with those metals, seven of them Cr's, were then 0.77 eV off, or 0.43 without Cr on BN, which was 2.2 eV too low. Three more were stopped unfinished.", "properties": {"electron barrier": {"bar": "missed, with an error in a change of substrate of 0.63 eV, against a bar of 0.40 and 1.31 for predicting no change", "least_change_taken_as_resolved": "0.65 eV"}, "hole barrier": {"bar": "missed, with an error in a change of substrate of 0.80 eV, against a bar of 0.40 and 1.71 for predicting no change", "least_change_taken_as_resolved": "0.8 eV"}}, "failed": {"a barrier's change between two metals on one substrate": "an error of 0.44 eV, against a bar of 0.40 and 0.38 for predicting no change", "work of separation": "an error in a change of 1.04 J/m², against a bar of 0.45 and 0.54 for predicting no change"}}, "known_limit": "Against measurements of liquid metals on crystals with a gap, this method's works of separation did worse than predicting no change. They are those of ideal, clean faces, and can be many times the measured ones, above all on diamond, SiC and nitrides. Our DFT code often warns that a k-mesh, which is shifted off Γ, lacks the crystal's symmetry. For 107 bulk crystals with that warning, the HSE06 gaps were within 0.1 eV of VASP's. Its effect on the slabs is untested.", "warnings": ["Nothing tests how far the two crystals would react in time, or whether this interface could be grown. Other faces, endings or oxygen contents can give very different values."], "substrate": {"formula": "LiZnP", "space_group": "F-43m", "lattice_lengths_A": [5.689, 5.689, 5.689], "face": "(110)", "cells_in_the_ending": 1, "outer_planes_before_relaxing": "LiZnP, LiZnP at 2.0 Å", "on_the_relaxed_bare_face": "each element's outermost atom lies at a depth of 0.0 Å for Li, 0.2 Å for P and 0.6 Å for Zn", "hse06_gap_eV": 1.85, "r2scan_rvv10_gap_without_spin_orbit_coupling_eV": 1.52, "spin_orbit_coupling_included": true, "bare_ionisation_energy_eV": 4.51, "bare_electron_affinity_eV": 2.66}, "film": {"formula": "Ni3Se2", "space_group": "R32", "lattice_lengths_A": [5.96, 5.96, 7.173], "face": "(10-11)", "cells_in_the_ending": 1, "outer_planes_before_relaxing": "NiSe, Ni at 1.1 Å, NiSe at 2.1 Å", "on_the_relaxed_bare_face": "each element's outermost atom lies at a depth of 0.0 Å for Se and 0.3 Å for Ni", "note": "The lattice lengths are the unstrained crystal's, and the bare levels the strained film's.", "bare_work_function_eV": 4.63}, "fit": "4 cells of Ni₃Se₂(10-11) on 3 of LiZnP(110), with [10-1-2] along [001], in 68.7 Å² and 159 atoms; the film is strained by +1.3% and −3.4% in the plane and +1.2% along its normal", "values": {"electron_barrier_eV": 0.9, "hole_barrier_eV": 0.95, "work_of_separation_J_per_m2": 0.75, "shortest_distance_across_A": 2.28, "interface_dipole_eV": 1.07}, "standard_errors": {}, "definitions": {"electron_barrier_eV": "The substrate's conduction edge less the Fermi level.", "hole_barrier_eV": "The Fermi level less the substrate's valence edge.", "work_of_separation_J_per_m2": "The energy to part the interface into two relaxed slabs, with the film still strained.", "shortest_distance_across_A": "The shortest distance between an atom of the substrate and one of the film.", "interface_dipole_eV": "How far joining raises the film's levels against the substrate's, from where a common vacuum level puts them."}, "search": ["the learned potential PET-MAD, with D3's dispersion, relaxed 32 placings, and has a work of separation of 1.00 J/m² for this one", "LiZnP ends, before relaxing and in one cell of its face, in LiZnP, LiZnP at 2.0 Å", "Ni₃Se₂ ends, before relaxing and in one cell of its face, in NiSe, Ni at 1.1 Å, NiSe at 2.1 Å", "Ni₃Se₂ is chiral, and the search may have laid it in either hand"], "other_endings": [], "bonding": "shortest distance across 2.28 Å (Ni–P, the film's atom first); contacts within 1.17 times their covalent radii and 0.7 Å of both atoms' shortest: Ni–P 5.8 per nm² at 2.28–2.36 Å, Ni–Zn 2.9 per nm² at 2.43–2.65 Å, Se–Li 5.8 per nm² at 2.48–2.82 Å, Ni–Li 2.9 per nm² at 2.48–2.56 Å, Se–Zn 1.5 per nm² at 2.66 Å", "structure": {"cell_A": [[0.0, 5.689, 0.0], [-12.069, 0.0, 0.0], [0.0, 0.0, 48.0]], "symbols": "Li Zn P Li Zn P Li Zn P Li Zn P Li Zn P Li Zn P Li Zn P Li Zn P Li Zn P Li Zn P Li Zn P Li Zn P Li Zn P Li Zn P Li Zn P Li Zn P Li Zn P Li Zn P Li Zn P Li Zn P Li Zn P Li Zn P Li Zn P Li Zn P Li Zn P Li Zn P Li Zn P Li Zn P Li Zn P Li Zn P Li Zn P Li Zn P Li Zn P Se Ni Ni Ni Se Se Ni Ni Ni Se Se Ni Ni Ni Se Se Ni Ni Ni Se Se Ni Ni Ni Se Se Ni Ni Ni Se Se Ni Ni Ni Se Se Ni Ni Ni Se Se Ni Ni Ni Se Se Ni Ni Ni Se Se Ni Ni Ni Se Se Ni Ni Ni Se", "substrate_atoms": 99, "positions_from_the_learned_potential_A": [[-8.04, 5.63, 7.41], [-8.05, 2.5, 8.04], [-6.03, 1.41, 7.6], [-6.03, 2.89, 9.7], [-6.03, 0.05, 9.59], [-8.05, 4.3, 9.59], [-8.04, 5.68, 11.63], [-8.05, 2.83, 11.64], [-6.03, 1.42, 11.65], [-6.03, 2.84, 13.64], [-6.03, 0.0, 13.64], [-8.05, 4.27, 13.64], [-8.05, 0.0, 15.65], [-8.05, 2.84, 15.65], [-6.03, 1.42, 15.65], [-6.03, 2.84, 17.66], [-6.03, 0.0, 17.66], [-8.05, 4.27, 17.66], [-8.05, 0.0, 19.67], [-8.05, 2.84, 19.67], [-6.03, 1.42, 19.67], [-6.03, 2.84, 21.68], [-6.03, 0.0, 21.68], [-8.05, 4.27, 21.68], [-8.05, 5.65, 23.71], [-8.06, 2.83, 23.68], [-6.05, 1.41, 23.68], [-6.04, 2.81, 25.66], [-6.05, 5.64, 25.68], [-8.05, 4.2, 25.74], [-8.17, 5.3, 27.97], [-7.96, 2.47, 27.51], [-5.93, 1.23, 27.63], [-4.02, 5.63, 7.41], [-4.02, 2.5, 8.04], [-2.01, 1.41, 7.6], [-2.01, 2.89, 9.7], [-2.01, 0.05, 9.59], [-4.02, 4.3, 9.59], [-4.02, 5.68, 11.63], [-4.02, 2.83, 11.64], [-2.01, 1.42, 11.65], [-2.01, 2.84, 13.64], [-2.01, 0.0, 13.64], [-4.02, 4.27, 13.64], [-4.02, 0.0, 15.65], [-4.02, 2.84, 15.65], [-2.01, 1.42, 15.65], [-2.01, 2.84, 17.66], [-2.01, 0.0, 17.66], [-4.02, 4.27, 17.66], [-4.02, 0.0, 19.67], [-4.02, 2.84, 19.67], [-2.01, 1.42, 19.67], [-2.01, 2.84, 21.68], [-2.01, 0.0, 21.68], [-4.02, 4.27, 21.68], [-4.04, 0.03, 23.65], [-4.04, 2.85, 23.67], [-2.01, 1.44, 23.68], [-2.02, 3.02, 25.51], [-2.06, 0.05, 25.66], [-4.04, 4.31, 25.65], [-3.74, 5.53, 27.95], [-4.14, 2.69, 27.38], [-2.04, 1.68, 27.51], [-12.07, 5.63, 7.41], [-12.07, 2.5, 8.04], [-10.06, 1.41, 7.6], [-10.06, 2.89, 9.7], [-10.06, 0.05, 9.59], [-12.07, 4.3, 9.59], [-12.07, 5.68, 11.63], [-12.07, 2.83, 11.64], [-10.06, 1.42, 11.65], [-10.06, 2.84, 13.64], [-10.06, 0.0, 13.64], [0.0, 4.27, 13.64], [-12.07, 0.0, 15.65], [0.0, 2.84, 15.65], [-10.06, 1.42, 15.65], [-10.06, 2.84, 17.66], [-10.06, 0.0, 17.66], [-12.07, 4.27, 17.66], [0.0, 0.0, 19.67], [-12.07, 2.84, 19.67], [-10.06, 1.42, 19.67], [-10.06, 2.84, 21.68], [-10.06, 0.0, 21.68], [0.0, 4.27, 21.68], [-12.06, 0.03, 23.65], [-12.05, 2.86, 23.68], [-10.05, 1.42, 23.72], [-10.05, 2.84, 25.7], [-10.01, 0.0, 25.77], [-12.05, 4.37, 25.66], [-0.26, 5.54, 27.79], [-12.05, 2.73, 27.38], [-10.21, 1.36, 27.84], [-10.85, 0.91, 40.59], [-11.71, 4.49, 40.29], [-0.31, 2.3, 39.43], [-8.49, 3.1, 38.32], [-10.8, 3.67, 38.3], [-10.78, 1.0, 36.25], [-11.54, 4.48, 36.22], [-0.27, 2.34, 35.17], [-8.52, 3.05, 34.15], [-10.8, 3.71, 34.07], [-10.77, 1.03, 32.08], [-11.55, 4.53, 31.97], [-0.29, 2.42, 30.94], [-11.12, 0.53, 29.83], [-11.01, 3.88, 29.69], [-4.81, 0.91, 40.59], [-5.67, 4.49, 40.29], [-6.34, 2.3, 39.43], [-2.46, 3.1, 38.32], [-4.77, 3.67, 38.3], [-4.75, 1.0, 36.25], [-5.5, 4.48, 36.22], [-6.3, 2.34, 35.17], [-2.49, 3.05, 34.12], [-4.75, 3.7, 34.05], [-4.73, 0.99, 31.97], [-5.48, 4.5, 31.94], [-6.33, 2.39, 30.91], [-5.5, 0.33, 29.73], [-4.79, 3.77, 29.73], [-1.79, 3.75, 40.59], [-2.65, 1.65, 40.29], [-3.32, 5.15, 39.43], [-11.51, 0.25, 38.32], [-1.75, 0.82, 38.3], [-1.73, 3.84, 36.25], [-2.48, 1.63, 36.22], [-3.29, 5.18, 35.17], [-11.55, 0.21, 34.12], [-1.74, 0.84, 34.07], [-1.77, 3.8, 32.04], [-2.47, 1.59, 31.95], [-3.25, 5.11, 30.82], [-2.69, 2.53, 29.52], [-1.48, 0.68, 30.01], [-7.83, 3.75, 40.59], [-8.69, 1.65, 40.29], [-9.36, 5.15, 39.43], [-5.48, 0.25, 38.32], [-7.78, 0.82, 38.3], [-7.76, 3.84, 36.25], [-8.52, 1.63, 36.22], [-9.32, 5.18, 35.17], [-5.48, 0.22, 34.09], [-7.75, 0.84, 34.1], [-7.74, 3.8, 32.11], [-8.55, 1.62, 32.04], [-9.29, 4.99, 30.96], [-9.23, 2.4, 29.59], [-7.73, 0.73, 30.11]], "relaxed_positions_A": [[-8.04, 5.63, 7.41], [-8.05, 2.5, 8.04], [-6.03, 1.41, 7.6], [-6.03, 2.89, 9.7], [-6.03, 0.05, 9.59], [-8.05, 4.3, 9.59], [-8.04, 5.68, 11.63], [-8.05, 2.83, 11.64], [-6.03, 1.42, 11.65], [-6.03, 2.84, 13.64], [-6.03, 0.0, 13.64], [-8.05, 4.27, 13.64], [-8.05, 0.0, 15.65], [-8.05, 2.84, 15.65], [-6.03, 1.42, 15.65], [-6.03, 2.84, 17.66], [-6.03, 0.0, 17.66], [-8.05, 4.27, 17.66], [-8.05, 0.0, 19.67], [-8.05, 2.84, 19.67], [-6.03, 1.42, 19.67], [-6.03, 2.84, 21.68], [-6.03, 0.0, 21.68], [-8.05, 4.27, 21.68], [-8.05, 5.65, 23.72], [-8.05, 2.83, 23.69], [-6.05, 1.41, 23.67], [-6.03, 2.79, 25.67], [-6.04, 5.64, 25.7], [-8.04, 4.2, 25.75], [-8.21, 5.32, 28.01], [-7.93, 2.52, 27.57], [-5.93, 1.25, 27.65], [-4.02, 5.63, 7.41], [-4.02, 2.5, 8.04], [-2.01, 1.41, 7.6], [-2.01, 2.89, 9.7], [-2.01, 0.05, 9.59], [-4.02, 4.3, 9.59], [-4.02, 5.68, 11.63], [-4.02, 2.83, 11.64], [-2.01, 1.42, 11.65], [-2.01, 2.84, 13.64], [-2.01, 0.0, 13.64], [-4.02, 4.27, 13.64], [-4.02, 0.0, 15.65], [-4.02, 2.84, 15.65], [-2.01, 1.42, 15.65], [-2.01, 2.84, 17.66], [-2.01, 0.0, 17.66], [-4.02, 4.27, 17.66], [-4.02, 0.0, 19.67], [-4.02, 2.84, 19.67], [-2.01, 1.42, 19.67], [-2.01, 2.84, 21.68], [-2.01, 0.0, 21.68], [-4.02, 4.27, 21.68], [-4.04, 0.02, 23.67], [-4.04, 2.84, 23.67], [-2.01, 1.44, 23.68], [-2.03, 3.0, 25.54], [-2.06, 0.06, 25.67], [-4.04, 4.31, 25.65], [-3.78, 5.55, 27.96], [-4.13, 2.7, 27.41], [-2.05, 1.67, 27.56], [-12.07, 5.63, 7.41], [-12.07, 2.5, 8.04], [-10.06, 1.41, 7.6], [-10.06, 2.89, 9.7], [-10.06, 0.05, 9.59], [-12.07, 4.3, 9.59], [-12.07, 5.68, 11.63], [-12.07, 2.83, 11.64], [-10.06, 1.42, 11.65], [-10.06, 2.84, 13.64], [-10.06, 0.0, 13.64], [0.0, 4.27, 13.64], [-12.07, 0.0, 15.65], [0.0, 2.84, 15.65], [-10.06, 1.42, 15.65], [-10.06, 2.84, 17.66], [-10.06, 0.0, 17.66], [-12.07, 4.27, 17.66], [0.0, 0.0, 19.67], [-12.07, 2.84, 19.67], [-10.06, 1.42, 19.67], [-10.06, 2.84, 21.68], [-10.06, 0.0, 21.68], [0.0, 4.27, 21.68], [-12.06, 0.03, 23.67], [-12.04, 2.86, 23.69], [-10.05, 1.42, 23.72], [-10.05, 2.83, 25.75], [-10.01, -0.01, 25.78], [-12.06, 4.37, 25.68], [-0.25, 5.53, 27.85], [-12.06, 2.72, 27.38], [-10.21, 1.36, 27.84], [-10.85, 0.87, 40.63], [-11.71, 4.45, 40.33], [-0.31, 2.26, 39.47], [-8.5, 3.06, 38.36], [-10.8, 3.63, 38.34], [-10.78, 0.96, 36.29], [-11.54, 4.44, 36.26], [-0.27, 2.3, 35.21], [-8.52, 3.02, 34.19], [-10.8, 3.68, 34.11], [-10.79, 1.02, 32.13], [-11.56, 4.52, 32.01], [-0.27, 2.42, 30.98], [-11.07, 0.57, 29.87], [-11.02, 3.9, 29.74], [-4.81, 0.87, 40.63], [-5.67, 4.45, 40.33], [-6.34, 2.26, 39.47], [-2.46, 3.06, 38.36], [-4.77, 3.63, 38.34], [-4.75, 0.96, 36.29], [-5.5, 4.44, 36.26], [-6.31, 2.3, 35.21], [-2.49, 3.02, 34.16], [-4.75, 3.67, 34.11], [-4.73, 0.98, 32.0], [-5.47, 4.49, 31.98], [-6.31, 2.39, 30.96], [-5.51, 0.35, 29.79], [-4.81, 3.79, 29.74], [-1.8, 3.71, 40.63], [-2.66, 1.61, 40.33], [-3.33, 5.11, 39.47], [-11.51, 0.21, 38.36], [-1.75, 0.78, 38.34], [-1.73, 3.8, 36.29], [-2.49, 1.59, 36.26], [-3.29, 5.14, 35.21], [-11.55, 0.17, 34.17], [-1.74, 0.81, 34.12], [-1.77, 3.78, 32.07], [-2.48, 1.58, 31.99], [-3.25, 5.09, 30.84], [-2.64, 2.61, 29.6], [-1.49, 0.71, 30.05], [-7.83, 3.71, 40.63], [-8.69, 1.61, 40.33], [-9.36, 5.11, 39.47], [-5.48, 0.21, 38.36], [-7.79, 0.78, 38.34], [-7.77, 3.8, 36.29], [-8.52, 1.59, 36.26], [-9.32, 5.14, 35.21], [-5.48, 0.19, 34.12], [-7.76, 0.82, 34.14], [-7.71, 3.78, 32.16], [-8.57, 1.63, 32.08], [-9.27, 4.89, 30.95], [-9.24, 2.42, 29.61], [-7.75, 0.74, 30.18]], "largest_force_eV_per_A": 0.016}, "run_times": ["structure search with the learned potential PET-MAD and D3 (159 atoms): 338 s on 16 vCPUs (AMD EPYC).", "r²SCAN+rVV10 potentials and edges of a bulk crystal in our DFT code (3 atoms): 5 s on 16 vCPUs (AMD EPYC).", "HSE06 band edges of a bulk crystal in our DFT code (3 atoms): 6 s on 16 vCPUs (AMD EPYC).", "r²SCAN+rVV10 relaxation of a slab in our DFT code, 3 runs (60 to 159 atoms): 41 to 510 s each on 16 vCPUs (AMD EPYC).", "r²SCAN+rVV10 single point of a slab in our DFT code (159 atoms): 363 s on 60 vCPUs (Intel Xeon).", "r²SCAN+rVV10 single point of a slab in our DFT code, 2 runs (60 to 99 atoms): 107 to 112 s each on 16 vCPUs (AMD EPYC, Intel Xeon)."]}